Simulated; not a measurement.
{"formula": "FrZnSbTe3", "space_group": "Cmcm", "property": "plasma frequency and Fermi velocity", "method": {"name": "r²SCAN+rVV10", "program": "The DFT code and BoltzTraP2 26.3.1", "known_error": "In our tests on 28 metals, its plasma frequencies missed the measured ones by 13% in the median and were mostly too high, most of all in the magnets Fe and FeSn, at 1.7 and 2.6 times the measured."}, "notes": ["BoltzTraP2 interpolated the bands from 4487 irreducible k-points. The sums over the Fermi surface are at 300 K, without spin–orbit coupling. The plasma frequency is Drude's, unscreened. All electrons are taken to have one mean free path λ, which isn't calculated. Correlations that make electrons heavier are left out.", "The remaining notes are on the crystal's structure and ground state.", "Nearly all the compounds of Fr from which the hull is built are copies of like elements' compounds, so a missing competing phase is likelier than usual."], "caution": "Some of these results are doubtful; see the notes after them.", "structure": {"cell": {"a": 4.4, "b": 16.868, "c": 11.648}, "sites": [["Fr", "4c", 0, 0.2592, 0.25], ["Zn", "4c", 0, 0.5469, 0.25], ["Sb", "4a", 0, 0, 0], ["Te", "4c", 0, 0.9513, 0.25], ["Te", "8f", 0, 0.3777, 0.5511]], "relaxed_in": "r²SCAN+rVV10", "starting_structure": "a guess, made by putting other elements into another crystal's structure, with its cell estimated from like compounds, by learned potentials and a fit to DFT's volumes"}, "values": {"plasma_frequency_eV": 0.57, "rms_fermi_velocity_1e5_m_per_s": 4.29, "resistivity_times_mean_free_path_1e-16_ohm_m2": 733, "lowest_plasma_frequency_eV": 0.14, "highest_plasma_frequency_eV": 0.94, "resistivity_times_mean_free_path_along_best_axis_1e-16_ohm_m2": 287, "resistivity_times_mean_free_path_along_worst_axis_1e-16_ohm_m2": null}, "ground_state": {"method": "r²SCAN+rVV10", "program": "dft", "energy_above_hull_meV_per_atom": 0, "magnetic_order": "none"}, "notes_on_the_results": {"notes": ["The plasma frequency is 0.94 eV along c, 0.26 along a and 0.14 along b, with a root mean square of 0.57. On their own k-mesh, these sums have 0.024 states per eV and atom at the Fermi level.", "The resistivity times λ is 287 × 10⁻¹⁶ Ω m² along c, 2100 along a and 7200 along b, with a harmonic mean of 733. A product of over 999 isn't given as a value, since it is only rough, and the k-mesh's noise can make it far too low.", "A plasma frequency under 0.2 eV may be mostly the k-mesh's noise.", "In this method it has few carriers, whose number rests on a slight overlap of the bands, so these figures are only rough.", "The remaining notes are on the crystal's structure and ground state.", "The ground state's bands, in r²SCAN+rVV10, touch or overlap only slightly, and that functional can close a real gap."]}, "run_times": {"this_property": ["r²SCAN+rVV10 single point with band energies, 13 runs (12 atoms, 120 k-points): from 17 s (bands at 48 k-points) to 8.1 min (bands at 1,495 k-points) on 16 vCPUs, summing to 38 min.", "BoltzTraP2, band interpolation and Boltzmann transport, 5 runs (12 atoms, 3 bands): from 2 s (48 irreducible k-points) to 17 s (1,615 irreducible k-points) on 4 vCPUs (Intel Xeon), summing to 29 s.", "BoltzTraP2, band interpolation and Boltzmann transport (12 atoms, 3 bands, 4,487 irreducible k-points): 82 s on 32 vCPUs (AMD EPYC).", "Together these used 11 vCPU-hours."]}}